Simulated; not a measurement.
{"formula": "Rb2HfTeS2", "space_group": "Cmcm", "property": "band gap", "method": {"name": "HSE06, without phonons or spin–orbit coupling, but for the values that name the coupling", "program": "dft", "known_error": "In our tests on 150 semiconductors to which it gave 1 to 4 eV, HSE06 missed the measured gap by 0.3 eV on average, and was up to about 1 eV too narrow in ionic ones."}, "notes": ["The change that spin–orbit coupling makes to the gap is from HSE06 made self-consistent with it.", "Coordinates of k are in the reciprocal axes of the conventional cell."], "structure": {"cell": {"a": 11.993, "b": 9.563, "c": 6.79}, "sites": [["Rb", "8g", 0.1664, 0.1834, 0.25], ["Hf", "4c", 0, 0.5712, 0.25], ["Te", "4c", 0, 0.8534, 0.25], ["S", "8e", 0.3585, 0, 0]], "relaxed_in": "r²SCAN+rVV10", "starting_structure": "a guess, made by putting other elements into another crystal's structure, and relaxing or resizing it with learned potentials"}, "values": {"band_gap_eV": 2.19, "gap_type": "direct", "valence_top_at": "zone-boundary point k = (1, 0, 0)", "conduction_bottom_at": "zone-boundary point k = (1, 0, 0)", "least_direct_gap_eV": 2.19, "band_gap_with_spin_orbit_eV": 2.14, "least_direct_gap_with_spin_orbit_eV": 2.14}, "ground_state": {"method": "r²SCAN+rVV10", "program": "dft", "energy_above_hull_meV_per_atom": 0, "band_gap_eV": 1.72, "band_gap_with_spin_orbit_eV": 1.68, "magnetic_order": "none"}, "run_times": {"this_property": ["HSE06 single point with band energies, 2 runs (12 atoms): 18 s (3×3×3 k-mesh, bands at 1 k-point) and 42 s (36 k-points, bands at 2 k-points) on 16 vCPUs (Intel Xeon).", "HSE06+SOC single point with band energies (12 atoms, 3×3×3 k-mesh, bands at 1 k-point): 1.7 min on 32 vCPUs (Intel Xeon).", "Together these used 71 vCPU-minutes."]}}